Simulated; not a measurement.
{"property": "how strain changes a point defect's energies", "host": "rhombohedral LaAlO3", "formula": "LaAlO3", "defect": "N on a site of O paired with a vacancy of Al", "symbol": "N_O–v_Al", "method": "Plane-wave PAW DFT, in a supercell of 160 sites with one k-point away from Γ, Gaussian smearing of 0.01 eV and no symmetry, at 0 K and without vibrations, dispersion or spin–orbit coupling. Each charge starts from its own lowest site, structure and spin, which a search of many sites, rebonded shapes and random moves had found in r²SCAN and HSE06, without strain and with an older build. HSE06 relaxed the atoms to 0.005 eV/Å without strain, and to 0.01 at each strain of the series. DD-r²SCAN and r²SCAN each moved the atoms again, without strain. Each method has its own lattice and elastic constants, and its cutoff's middle is 510 eV in HSE06, 570 eV in DD-r²SCAN and 570 eV in r²SCAN. DD-r²SCAN is a dielectric-dependent global hybrid on r²SCAN, whose 22.6% of exact exchange is the inverse of r²SCAN's optical permittivity. Each relaxed cell was searched for lower electronic states, with an open shell's net spin held. A strained one starts from the unstrained structure and magnetic order, so another form may come lower under strain. Dipoles come from the stress less the perfect supercell's, averaged over the defect's own symmetry. Charged formation energies have Kumagai and Oba's correction, with r²SCAN's static permittivity and its slope in the strain. Their dipoles take the band edge's own slope, in place of the program's estimated offset.", "known_error": "Against measurements, and as a share of their mean size, HSE06 missed the volumes of 12 dopants in Si, Ge, GaAs and diamond by 20% on average, the pressure shifts of 16 levels in Si, Ge, GaAs and InP by 19%, and the traceless dipoles of 6 defects in Si and diamond by 26%, with every clear sign right. Most of those levels' shifts are largely the band's own. No other host was checked, and so no oxide or nitride.", "definitions": "Strain and stress are positive in tension. The conventional cell's a lies along x and its b in the plane of x and y, and tensors are listed as xx, yy, zz, yz, xz and xy. The elastic dipole is minus the formation energy's slope in the strain, with the atoms' chemical potentials fixed. The relaxation volume is that energy's slope in the pressure, where 1 Å³ is 6.24 meV/GPa. It's the crystal's change of volume at a fixed number of sites. An atom's listed neighbours are only its nearest, and may leave out bonds that are over about a tenth longer. So these volumes and the series leave out the new site that a vacancy's atom may take elsewhere, which its formation volume and enthalpy would include. A charged defect's values depend on where its electrons go, and have the Fermi level tied to the valence band's top unless they name the conduction band. Where a strain splits either edge, dipoles and slopes take its mean, while the series takes the highest valence state and the lowest conduction one. Under biaxial strain the crystal is a film on the named plane with a free face, and under uniaxial stress a bar along the named direction with free sides, both by linear elasticity. Slopes are for the printed orientation under each equivalent plane or direction. The series takes at each sign the one that lowers the energy most, as if the defect could turn. Each charge is oriented and turned by itself, so the difference of two charges' printed slopes needn't be a level's. The values hold only for the printed form and its copies under the host's symmetry. Any form on an unlike site or along an unlike bond wasn't strained, though it can lie close in energy and have slopes of the other sign.", "notes": ["This host's stress is far from linear in a strain of 1%, so its elastic constants, and the volumes and slopes that rest on them, are rough.", "At the charge -3: In the search this pair lay above its separated parts at every Fermi level, so it isn't bound, and would last only while they can't move.", "By the search it can also take the charge -4, +4 and +5, at which it wasn't strained.", "All the methods share a supercell and k-point that needn't have the host's symmetry. Where an unpaired electron has nearly equal orbitals to choose from, that can pick one or turn the dipole.", "At a biaxial strain of -2% in HSE06, the charge +2 may have changed its form, as its energy is 226 meV higher than the stresses account for.", "The series has no value for the charge +2 at a biaxial strain of -1%, since the whole supercell distorted, so the strained host may not be stable around it.", "At a biaxial strain of -2% in HSE06, the charge +1 may have changed its form, as an atom moved 0.38 Å and its energy is 228 meV higher than the stresses account for.", "The series has no value for the charge +1 at a biaxial strain of -1%, since the whole supercell distorted, so the strained host may not be stable around it.", "The series has no value for the charge -3 at a biaxial strain of -2% and a biaxial strain of -1%, since the whole supercell distorted, so the strained host may not be stable around it."], "host_crystal": {"space_group": "R-3c", "a_b_c_Å": {"HSE06": [5.359, 5.359, 13.07], "DD-r²SCAN": [5.341, 5.341, 13.046], "r²SCAN": [5.369, 5.369, 13.111]}, "volume_per_atom_Å3": {"HSE06": 10.83, "DD-r²SCAN": 10.74, "r²SCAN": 10.91}, "bulk_modulus_GPa": {"HSE06": 200, "DD-r²SCAN": 211, "r²SCAN": 200}, "elastic_constants_in_HSE06_GPa": {"C11": 333, "C12": 166, "C13": 95, "C14": 47, "C24": -47, "C33": 425, "C44": 115, "C56": 47, "C66": 83}, "band_gap_eV": {"HSE06": 5.46, "DD-r²SCAN": 6.22, "r²SCAN": 4.39}, "gap_under_pressure_meV_per_GPa": {"HSE06": -9.1, "DD-r²SCAN": -8.3, "r²SCAN": -5.9}, "dipole_to_add_per_unit_charge_for_the_conduction_band_in_HSE06_eV": [-3.9, -3.9, 2.6, 0.0, 0.0, 0.0]}, "states": [{"charge": 2, "net_spin_μB": 0, "structure_in_HSE06": {"point_group_within_0.1_Å": "1", "in_words": "One N has 2 O at 1.24 to 1.25 Å and 1 La at 2.76 Å, and lies 0.92 Å from a site of Al, which in the perfect crystal has 6 neighbours at a mean 1.90 Å. A site of O, which in the perfect crystal has 6 neighbours at a mean 2.42 Å, is empty, with 1 N at 1.34 Å, 1 Al at 2.06 Å, 1 La at 2.50 Å, 2 La at 2.79 to 2.83 Å and 1 La at 3.14 Å from its middle. The host's other largest moves are O by 0.47 Å, O by 0.45 Å and La by 0.32 Å.", "nearest_atoms_Å": ["N 0.56 -0.07 -0.35", "O 0.56 -0.70 -1.43", "O 1.65 -0.18 0.26", "Al -1.91 -0.95 1.52", "La -1.77 2.29 0.28", "La 0.86 -2.70 0.43", "La 0.85 0.81 2.63", "La -1.99 -0.83 -1.93"]}, "Bader_charges_and_volumes_in_HSE06": "N +0.56 e and 8.2 Å³; the perfect host's Al +2.59 e and 3.1 Å³; the perfect host's La +2.19 e and 16.3 Å³; the perfect host's O -1.59 e and 11.6 Å³", "elastic_dipole_eV": {"HSE06": [7.9, 13.5, 8.2, 0.3, 2.1, -3.1], "DD-r²SCAN": [6.8, 13.1, 8.1, 0.4, 2.2, -3.8], "r²SCAN": [6.9, 12.1, 7.2, 0.3, 1.9, -3.1]}, "relaxation_volume_Å3": {"HSE06": 7.9, "DD-r²SCAN": 7.1, "r²SCAN": 7.0}, "relaxation_volume_with_the_Fermi_level_at_the_conduction_band_Å3": {"HSE06": 5.0, "DD-r²SCAN": 4.5, "r²SCAN": 5.1}, "slopes_of_the_formation_energy": {"meV_per_%_of_biaxial_strain": {"(0 0 1)": {"HSE06": -177, "DD-r²SCAN": -164, "r²SCAN": -159}}, "meV_per_%_of_strain_under_uniaxial_stress": {"[1 0 0]": {"HSE06": 7, "DD-r²SCAN": 12, "r²SCAN": 7}, "[1 1 0]": {"HSE06": -9, "DD-r²SCAN": -1, "r²SCAN": -5}, "[0 1 0]": {"HSE06": -115, "DD-r²SCAN": -126, "r²SCAN": -109}}}}, {"charge": 1, "net_spin_μB": 1, "structure_in_HSE06": {"point_group_within_0.04_Å": "1", "in_words": "One N has 2 O at 1.32 to 1.35 Å and 1 La at 2.56 Å, and lies 1.09 Å from a site of Al, which in the perfect crystal has 6 neighbours at a mean 1.90 Å. A site of O, which in the perfect crystal has 6 neighbours at a mean 2.42 Å, is empty, with 1 N at 1.44 Å, 1 Al at 2.07 Å, 2 La at 2.58 to 2.66 Å and 2 La at 2.90 to 2.92 Å from its middle. The host's other largest moves are O by 0.49 Å. The largest moments, in μB, are 0.53 on N, 0.18 on O and 0.13 on O.", "nearest_atoms_Å": ["N 0.19 0.21 -0.66", "O 0.77 -0.77 -1.33", "O 0.03 1.29 -1.47", "Al -1.56 -1.22 1.83", "La -1.68 -1.25 -1.62", "La -1.47 2.05 0.68", "La 1.29 0.49 2.76", "La 1.30 -2.68 0.69"]}, "Bader_charges_and_volumes_in_HSE06": "N +0.18 e and 9.3 Å³", "elastic_dipole_eV": {"HSE06": [7.4, 8.6, 6.9, 2.7, 2.4, 5.1], "DD-r²SCAN": [6.9, 7.6, 6.4, 2.9, 2.9, 4.8], "r²SCAN": [6.7, 7.6, 6.2, 2.7, 2.6, 4.7]}, "relaxation_volume_Å3": {"HSE06": 6.1, "DD-r²SCAN": 5.3, "r²SCAN": 5.5}, "relaxation_volume_with_the_Fermi_level_at_the_conduction_band_Å3": {"HSE06": 4.6, "DD-r²SCAN": 3.9, "r²SCAN": 4.5}, "slopes_of_the_formation_energy": {"meV_per_%_of_biaxial_strain": {"(0 0 1)": {"HSE06": -129, "DD-r²SCAN": -116, "r²SCAN": -115}}, "meV_per_%_of_strain_under_uniaxial_stress": {"[1 0 0]": {"HSE06": -2, "DD-r²SCAN": -4, "r²SCAN": -2}, "[1 1 0]": {"HSE06": -98, "DD-r²SCAN": -87, "r²SCAN": -86}, "[0 1 0]": {"HSE06": 15, "DD-r²SCAN": 9, "r²SCAN": 11}}}}, {"charge": -3, "net_spin_μB": 1, "structure_in_HSE06": {"point_group_within_0.04_Å": "1", "in_words": "One N has 1 Al at 1.92 Å and 3 La at 2.36 to 2.59 Å, and lies on a site of O, which in the perfect crystal has 6 neighbours at a mean 2.42 Å. A site of Al, which in the perfect crystal has 6 neighbours at a mean 1.90 Å, is empty, with 1 N at 1.98 Å and 5 O at 2.03 to 2.08 Å from its middle. The largest moments, in μB, are 0.70 on N.", "nearest_atoms_Å": ["N -0.75 -0.29 0.58", "Al -1.95 -1.35 1.62", "O 0.55 -1.41 -1.70", "O 2.30 0.94 -1.75", "O 2.11 -0.73 0.59", "O -0.59 1.28 -1.77", "O 0.98 2.00 0.56", "La -1.81 1.81 0.43", "La 0.75 0.29 2.49", "La -1.83 -1.20 -1.60"]}, "Bader_charges_and_volumes_in_HSE06": "N -1.40 e and 12.8 Å³", "elastic_dipole_eV": {"HSE06": [13.1, 17.0, 13.7, -2.1, 2.3, 1.1], "DD-r²SCAN": [13.2, 17.0, 14.0, -2.1, 2.5, 0.7], "r²SCAN": [12.1, 16.1, 13.0, -2.0, 2.3, 0.8]}, "relaxation_volume_Å3": {"HSE06": 11.7, "DD-r²SCAN": 11.2, "r²SCAN": 11.0}, "relaxation_volume_with_the_Fermi_level_at_the_conduction_band_Å3": {"HSE06": 16.1, "DD-r²SCAN": 15.2, "r²SCAN": 13.8}, "slopes_of_the_formation_energy": {"meV_per_%_of_biaxial_strain": {"(0 0 1)": {"HSE06": -240, "DD-r²SCAN": -240, "r²SCAN": -225}}, "meV_per_%_of_strain_under_uniaxial_stress": {"[1 0 0]": {"HSE06": -35, "DD-r²SCAN": -40, "r²SCAN": -33}, "[1 1 0]": {"HSE06": -64, "DD-r²SCAN": -61, "r²SCAN": -58}, "[0 1 0]": {"HSE06": -60, "DD-r²SCAN": -68, "r²SCAN": -61}}}}], "levels": [{"transition": "(+2/+1)", "above_the_valence_band_eV": {"HSE06": 1.74, "DD-r²SCAN": 2.02, "r²SCAN": 0.96}, "growth_of_its_distance_from_the_valence_band_meV_per_GPa": {"HSE06": -11, "DD-r²SCAN": -12, "r²SCAN": -10}, "growth_of_its_distance_from_the_conduction_band_meV_per_GPa": {"HSE06": 2, "DD-r²SCAN": 3, "r²SCAN": 4}}, {"transition": "(+1/-3)", "above_the_valence_band_eV": {"HSE06": 2.58, "DD-r²SCAN": 2.98, "r²SCAN": 1.73}, "growth_of_its_distance_from_the_valence_band_meV_per_GPa": {"HSE06": 9, "DD-r²SCAN": 9, "r²SCAN": 9}, "growth_of_its_distance_from_the_conduction_band_meV_per_GPa": {"HSE06": -18, "DD-r²SCAN": -18, "r²SCAN": -15}}], "agreement_of_the_methods": "Each of the defect's volumes and slopes has 3 methods. Of the 20 that aren't close to zero, they agree on every sign, and their range is a median 13% of the largest size. They agree on the order of the charges' volumes.", "series_in_HSE06": {"hydrostatic_pressure": {"volume_change_%": [-1.5, 0.0, 1.5], "pressure_GPa": [3.1, 0.0, -2.89], "band_gap_eV": [5.426, 5.456, 5.486], "charge_+2": {"change_in_formation_energy_meV": [138, 0, -160], "the_same_at_the_conduction_band_meV": [78, 0, -101], "mean_distance_from_N_to_its_2_nearest_O_Å": [1.245, 1.245, 1.245]}, "charge_+1": {"change_in_formation_energy_meV": [105, 0, -126], "the_same_at_the_conduction_band_meV": [75, 0, -97], "mean_distance_from_N_to_its_2_nearest_O_Å": [1.338, 1.338, 1.339]}, "charge_-3": {"change_in_formation_energy_meV": [209, 0, -223], "mean_distance_from_N_to_its_1_nearest_Al_Å": [1.914, 1.917, 1.919], "mean_distance_from_an_empty_site_of_Al_to_its_neighbours_Å": [2.019, 2.042, 2.066]}, "(+2/+1)_above_the_valence_band_eV": [1.706, 1.739, 1.773], "(+1/-3)_above_the_valence_band_eV": [2.609, 2.583, 2.558]}, "biaxial_strain_on_(0 0 1)": {"strain_%": [-2.0, -1.0, 0.0, 1.0, 2.0], "stress_GPa": [-9.81, -4.72, 0.0, 4.4, 8.5], "volume_change_per_unit_strain": 1.55, "band_gap_eV": [5.244, 5.36, 5.456, 5.516, 5.526], "rise_of_the_valence_top_beyond_its_mean_slope_meV": [13, 3, 0, 23, 87], "charge_+2": {"change_in_formation_energy_meV": [322, null, 0, -163, -308], "the_same_at_the_conduction_band_meV": [-103, null, 0, -44, -169], "mean_distance_from_N_to_its_2_nearest_O_Å": [1.246, null, 1.245, 1.245, 1.245]}, "charge_+1": {"change_in_formation_energy_meV": [207, null, 0, -145, -318], "the_same_at_the_conduction_band_meV": [-5, null, 0, -85, -248], "mean_distance_from_N_to_its_2_nearest_O_Å": [1.342, null, 1.338, 1.339, 1.339]}, "charge_-3": {"change_in_formation_energy_meV": [null, null, 0, -334, -840], "mean_distance_from_N_to_its_1_nearest_Al_Å": [null, null, 1.917, 1.917, 1.919], "mean_distance_from_an_empty_site_of_Al_to_its_neighbours_Å": [null, null, 2.042, 2.071, 2.101]}, "(+2/+1)_above_the_valence_band_eV": [1.624, null, 1.739, 1.757, 1.729], "(+1/-3)_above_the_valence_band_eV": [null, null, 2.583, 2.535, 2.452]}, "uniaxial_stress_along_[1 0 0]_unless_another_is_named": {"strain_%": [-1.0, 0.0, 1.0], "stress_GPa": [-2.82, 0.0, 3.0], "volume_change_per_unit_strain": 0.34, "band_gap_eV": [4.99, 5.456, 5.163], "rise_of_the_valence_top_beyond_its_mean_slope_meV": [78, 0, 32], "charge_+2": {"direction": ["[1 0 0]", null, "[0 1 0]"], "change_in_formation_energy_meV": [151, 0, -43], "the_same_at_the_conduction_band_meV": [-782, 0, -630], "mean_distance_from_N_to_its_2_nearest_O_Å": [1.245, 1.245, 1.245]}, "charge_+1": {"direction": ["[0 1 0]", null, "[1 1 0]"], "change_in_formation_energy_meV": [79, 0, -47], "the_same_at_the_conduction_band_meV": [-387, 0, -340], "mean_distance_from_N_to_its_2_nearest_O_Å": [1.338, 1.338, 1.338]}, "charge_-3": {"direction": ["[1 0 0]", null, "[1 1 0]"], "change_in_formation_energy_meV": [-231, 0, -158], "mean_distance_from_N_to_its_1_nearest_Al_Å": [1.91, 1.917, 1.928], "mean_distance_from_an_empty_site_of_Al_to_its_neighbours_Å": [2.038, 2.042, 2.047]}, "(+2/+1)_above_the_valence_band_eV": [1.667, 1.739, 1.735], "(+1/-3)_above_the_valence_band_eV": [2.505, 2.583, 2.555]}}, "run_times": ["HSE06 relaxation and search for lower states of the perfect supercell, in the DFT code (160 atoms): 37 s on one H200.", "HSE06 relaxation and search for lower states, in the DFT code, 3 runs (159 atoms): 32 to 42 s each on one H100.", "HSE06 relaxations and searches for lower states under strain of the perfect supercell, in the DFT code, 5 runs (160 atoms): 50 to 96 s each on one H200.", "HSE06 relaxations and searches for lower states under strain, in the DFT code, 3 runs (159 atoms): 208 to 308 s each on one H100.", "DD-r²SCAN relaxation and search for lower states of the perfect supercell, in the DFT code (160 atoms): 49 s on one H200.", "DD-r²SCAN relaxation and search for lower states, in the DFT code, 3 runs (159 atoms): 41 to 50 s each on one H100.", "r²SCAN relaxation and search for lower states of the perfect supercell, in the DFT code (160 atoms): 339 s on 8 vCPUs (AMD EPYC).", "r²SCAN relaxation and search for lower states, in the DFT code, 3 runs (159 atoms): 205 to 418 s each on 8 vCPUs (AMD EPYC 9755)."]}